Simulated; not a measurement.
{"series": "Adsorption of N on the Cl-ended (100) faces of Si and Ge", "what_changes": "the share of Ge", "about": "These values are gathered from the members' own records, and the series may have further members that aren't given here. A pair of members is compared in the methods that have both. The methods disagree on it if two put it in opposite orders, each by more than any stated margin, and it's otherwise too close to tell if one is within that margin. Signs are counted likewise. A percentage is null where the mean size is within the margin. Agreement between methods doesn't show that they're right.", "quantities": [{"quantity": "adsorption energy, in eV", "methods_and_checks": ["Plane-wave PAW DFT, with one adsorbate in a periodic slab's cell. A learned potential proposed the poses, r²SCAN+rVV10 relaxed the best, and the other functionals took its lowest structure, which they relaxed again on metals and left as it was elsewhere, so another form may be lower in them. Each value is for the lowest structure found in which the adsorbate stays whole, counted from the clean slab and the free adsorbate, and is negative for binding. A member that reacted in every start, or in effect in its lowest structure, is missing. Reactions weren't searched for and no barrier was calculated, so a member with no remark on a lower product may be only metastable too. Members can also differ in their cell, as each one's coverage shows, and unlike surfaces in their slab's thickness and in how fully they're ended."], "members": [{"member": "Si(100)-(2×1), with one Cl on each dimer atom", "note": "0.8 per nm²; N bonded to the surface's Si at 1.65 Å, with 1 Si–Si bond of the slab opened, reaching below the outermost atoms; its class is unchecked against measurements; its own record has a doubt", "r²SCAN+rVV10": -4.79, "rev-vdW-DF2": -5.02, "RPBE-D3": -4.63, "HSE06-D3": -4.6}, {"member": "Si₀.₅Ge₀.₅(100)-(2×1), with one Cl on each dimer atom", "note": "0.8 per nm²; N bonded to the surface's Si at 1.75 Å, with 1 Si–Si bond of the slab opened, reaching below the outermost atoms; its class is unchecked against measurements", "r²SCAN+rVV10": -4.62, "rev-vdW-DF2": -4.96, "RPBE-D3": -4.54, "HSE06-D3": -4.47, "ωB97M-V": -4.56}, {"member": "Ge(100)-(2×1), with one Cl on each dimer atom", "note": "0.8 per nm²; N bonded to the surface's Ge at 1.89 Å, with 1 Ge–Ge bond of the slab opened, reaching below the outermost atoms; its class is unchecked against measurements; its own record has a doubt", "r²SCAN+rVV10": -3.49, "rev-vdW-DF2": -4.04, "RPBE-D3": -3.66, "HSE06-D3": -3.31, "ωB97M-V": -3.38}], "agreement": {"margin": 0.05, "all methods": {"on_each_member's_sign": {"agree": 3, "disagree": 0}, "on_each_pair's_order": {"agree": 3, "disagree": 0}}, "rev-vdW-DF2 against r²SCAN+rVV10": {"on_each_member's_sign": {"agree": 3, "disagree": 0}, "on_each_pair's_order": {"agree": 3, "disagree": 0}, "mean_difference": -0.373, "mean_absolute_difference_as_percent_of_the_mean_size": 8.7, "mean_absolute_difference_in_changes_between_members_as_percent_of_their_mean_size": 24.6}, "RPBE-D3 against r²SCAN+rVV10": {"on_each_member's_sign": {"agree": 3, "disagree": 0}, "on_each_pair's_order": {"agree": 3, "disagree": 0}, "mean_difference": 0.0233, "mean_absolute_difference_as_percent_of_the_mean_size": 3.2, "mean_absolute_difference_in_changes_between_members_as_percent_of_their_mean_size": 25.4}, "HSE06-D3 against r²SCAN+rVV10": {"on_each_member's_sign": {"agree": 3, "disagree": 0}, "on_each_pair's_order": {"agree": 3, "disagree": 0}, "mean_difference": 0.173, "mean_absolute_difference_as_percent_of_the_mean_size": 4.0, "mean_absolute_difference_in_changes_between_members_as_percent_of_their_mean_size": 3.1}, "ωB97M-V against r²SCAN+rVV10": {"on_each_member's_sign": {"agree": 2, "disagree": 0}, "on_each_pair's_order": {"agree": 1, "disagree": 0}, "mean_difference": 0.085, "mean_absolute_difference_as_percent_of_the_mean_size": 2.1, "mean_absolute_difference_in_changes_between_members_as_percent_of_their_mean_size": 4.4}}}]}